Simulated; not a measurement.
{"series": "Selective deposition: AlMe₃ [trimethylaluminium] on a layer of each inhibitor on bare Cu(111)", "what_changes": "the inhibitor", "about": "These values are gathered from the members' own records, and the series may have further members that aren't given here. A pair of members is compared in the methods that have both. The methods disagree on it if two put it in opposite orders, each by more than any stated margin, and it's otherwise too close to tell if one is within that margin. Signs are counted likewise. A percentage is null where the mean size is within the margin. Agreement between methods doesn't show that they're right.", "quantities": [{"quantity": "the whole precursor's adsorption energy on the full layer, in eV", "methods_and_checks": ["Plane-wave PAW DFT on slabs in the DFT code. Learned potentials proposed the structures, r²SCAN+rVV10 converged them, and any other method is a single point on those. Energies have no zero-point terms. Each member has the fastest of its searched reactions, by transition-state theory at 250 °C and 10 Pa, so the sort can change along the series. A product can fall back until its by-product leaves, or until a further step uses it up, which is assumed to take a second. An H atom that splits off an arriving molecule on a metal is assumed not to return. The layer is one packing in a small periodic cell, on an ideal slab, and a missing molecule repeats in every cell. A real layer has a range of gaps, and boundaries and dirt, and can spread aside to make room. A co-reactant can also change it, as by hydrolysing a silane's remaining ligands. So these numbers don't say whether a real film grows. No barrier in a layer has been checked against a measurement. Forty cases on layers were searched again, from another seed and with twice the effort. In r²SCAN+rVV10, 76 bound states moved by 0.06 eV on average (5% of the binding), and three were lower by 0.2 to 0.9 eV. 126 reactions' tops moved by 0.15 eV (13% of their mean distance from the gas's level): 12 were lower by 0.2 to 1.3 eV, and 14 higher by 0.2 to 1.0. So the fastest rate at 250 °C moved over a hundredfold on 17 of 75 faces. Both searches share their potentials and their rules for sites, and can miss the same path. These are calculated steps on ideal slabs, and no forecast of whether or where a film grows, even where the methods agree. A rule that we built on such steps called 22 of 50 published cases of selective deposition rightly (44%), where always saying “no selectivity” gets 25."], "members": [{"member": "BuSH [butanethiol]", "r²SCAN+rVV10": -0.31, "rev-vdW-DF2": -0.31, "optB88-vdW": -0.46}, {"member": "aniline", "r²SCAN+rVV10": -0.36, "rev-vdW-DF2": -0.33, "optB88-vdW": -0.47}]}, {"quantity": "the energy of the fastest reaction's top on the full layer, from the reactants, in eV", "methods_and_checks": ["Plane-wave PAW DFT on slabs in the DFT code. Learned potentials proposed the structures, r²SCAN+rVV10 converged them, and any other method is a single point on those. Energies have no zero-point terms. Each member has the fastest of its searched reactions, by transition-state theory at 250 °C and 10 Pa, so the sort can change along the series. A product can fall back until its by-product leaves, or until a further step uses it up, which is assumed to take a second. An H atom that splits off an arriving molecule on a metal is assumed not to return. The layer is one packing in a small periodic cell, on an ideal slab, and a missing molecule repeats in every cell. A real layer has a range of gaps, and boundaries and dirt, and can spread aside to make room. A co-reactant can also change it, as by hydrolysing a silane's remaining ligands. So these numbers don't say whether a real film grows. No barrier in a layer has been checked against a measurement. Forty cases on layers were searched again, from another seed and with twice the effort. In r²SCAN+rVV10, 76 bound states moved by 0.06 eV on average (5% of the binding), and three were lower by 0.2 to 0.9 eV. 126 reactions' tops moved by 0.15 eV (13% of their mean distance from the gas's level): 12 were lower by 0.2 to 1.3 eV, and 14 higher by 0.2 to 1.0. So the fastest rate at 250 °C moved over a hundredfold on 17 of 75 faces. Both searches share their potentials and their rules for sites, and can miss the same path. These are calculated steps on ideal slabs, and no forecast of whether or where a film grows, even where the methods agree. A rule that we built on such steps called 22 of 50 published cases of selective deposition rightly (44%), where always saying “no selectivity” gets 25."], "members": [{"member": "BuSH [butanethiol]", "note": "[C₄H₉S]* + AlMe₃ → Me* + [C₄H₉S]AlMe₂, where the inhibitor's group is in square brackets. Its top is a constrained structure, and no saddle.", "r²SCAN+rVV10": 2.43, "rev-vdW-DF2": 2.6, "optB88-vdW": 2.44}]}, {"quantity": "the whole precursor's adsorption energy on the layer with one molecule missing, in eV", "methods_and_checks": ["Plane-wave PAW DFT on slabs in the DFT code. Learned potentials proposed the structures, r²SCAN+rVV10 converged them, and any other method is a single point on those. Energies have no zero-point terms. Each member has the fastest of its searched reactions, by transition-state theory at 250 °C and 10 Pa, so the sort can change along the series. A product can fall back until its by-product leaves, or until a further step uses it up, which is assumed to take a second. An H atom that splits off an arriving molecule on a metal is assumed not to return. The layer is one packing in a small periodic cell, on an ideal slab, and a missing molecule repeats in every cell. A real layer has a range of gaps, and boundaries and dirt, and can spread aside to make room. A co-reactant can also change it, as by hydrolysing a silane's remaining ligands. So these numbers don't say whether a real film grows. No barrier in a layer has been checked against a measurement. Forty cases on layers were searched again, from another seed and with twice the effort. In r²SCAN+rVV10, 76 bound states moved by 0.06 eV on average (5% of the binding), and three were lower by 0.2 to 0.9 eV. 126 reactions' tops moved by 0.15 eV (13% of their mean distance from the gas's level): 12 were lower by 0.2 to 1.3 eV, and 14 higher by 0.2 to 1.0. So the fastest rate at 250 °C moved over a hundredfold on 17 of 75 faces. Both searches share their potentials and their rules for sites, and can miss the same path. These are calculated steps on ideal slabs, and no forecast of whether or where a film grows, even where the methods agree. A rule that we built on such steps called 22 of 50 published cases of selective deposition rightly (44%), where always saying “no selectivity” gets 25."], "members": [{"member": "BuSH [butanethiol]", "r²SCAN+rVV10": -0.55, "rev-vdW-DF2": -0.31, "optB88-vdW": -0.58}, {"member": "aniline", "r²SCAN+rVV10": -0.57, "rev-vdW-DF2": -0.48, "optB88-vdW": -0.66}]}, {"quantity": "the energy of the fastest reaction's top on the layer with one molecule missing, from the reactants, in eV", "methods_and_checks": ["Plane-wave PAW DFT on slabs in the DFT code. Learned potentials proposed the structures, r²SCAN+rVV10 converged them, and any other method is a single point on those. Energies have no zero-point terms. Each member has the fastest of its searched reactions, by transition-state theory at 250 °C and 10 Pa, so the sort can change along the series. A product can fall back until its by-product leaves, or until a further step uses it up, which is assumed to take a second. An H atom that splits off an arriving molecule on a metal is assumed not to return. The layer is one packing in a small periodic cell, on an ideal slab, and a missing molecule repeats in every cell. A real layer has a range of gaps, and boundaries and dirt, and can spread aside to make room. A co-reactant can also change it, as by hydrolysing a silane's remaining ligands. So these numbers don't say whether a real film grows. No barrier in a layer has been checked against a measurement. Forty cases on layers were searched again, from another seed and with twice the effort. In r²SCAN+rVV10, 76 bound states moved by 0.06 eV on average (5% of the binding), and three were lower by 0.2 to 0.9 eV. 126 reactions' tops moved by 0.15 eV (13% of their mean distance from the gas's level): 12 were lower by 0.2 to 1.3 eV, and 14 higher by 0.2 to 1.0. So the fastest rate at 250 °C moved over a hundredfold on 17 of 75 faces. Both searches share their potentials and their rules for sites, and can miss the same path. These are calculated steps on ideal slabs, and no forecast of whether or where a film grows, even where the methods agree. A rule that we built on such steps called 22 of 50 published cases of selective deposition rightly (44%), where always saying “no selectivity” gets 25."], "members": [{"member": "BuSH [butanethiol]", "note": "AlMe₃ → C₃H₈Al* + H*, by C–H scission.", "r²SCAN+rVV10": 0.59, "rev-vdW-DF2": 0.87, "optB88-vdW": 0.77}, {"member": "aniline", "note": "[C₆H₆N]* + AlMe₃ → Me* + [C₆H₆N]AlMe₂, where the inhibitor's group is in square brackets.", "r²SCAN+rVV10": 0.62, "rev-vdW-DF2": 0.77, "optB88-vdW": 0.57}]}]}